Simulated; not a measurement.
{"material": "C2/m As₂Te₃(001) on P6₃/mmc LaSeF(0001)", "family": "junctions of semiconductors and insulators", "design": {"substrate": "LaSeF", "film": "As2Te3", "fit": 1}, "method": "One abrupt interface between two stoichiometric slabs in vacuum, at 0 K, with the film strained to the substrate. Indices are on the axes of each space group's standard setting. Each crystal was relaxed beforehand in r²SCAN+rVV10 in VASP. The learned potential PET-MAD ranked its faces and endings, and with D3 chose the arrangement, and but for magnetic metals and some other magnets set the film's thinning and inner displacements and each slab's far face, which DFT holds as they are. r²SCAN+rVV10 in our DFT code (PAW, 480 eV, dipole correction) relaxed up to 6 Å on each side of the interface, and the same atoms of each slab alone, for up to three pairs of endings. The values are those of the pair with the highest work of separation less the cost of its two cuts, which is the potential's less what the bare slabs gain in DFT. Band edges are those of the unstrained bulk crystals in HSE06, plus any spin–orbit shift from r²SCAN in VASP, lined up by the atoms' potentials in each slab's middle, and followed to the interface along any field there.", "check_against_measurements": {"summary": "The valence offsets were compared with published measurements on 103 pairs, whatever face was measured, and the conduction offsets on 40, many of them derived from measured gaps. They were 0.91 and 0.93 eV off (root mean square). Half of the valence offsets were within 0.38 eV, but 19 missed by over 1 eV, and the worst by 3.9 eV. Sorted afterwards, those with a face that is said to be made neutral by a partly filled plane, or with a warning of a field, did no better than predicting no change, and those with a gap of over 6 eV were about 1.2 eV off. The work and the dipole are unchecked. About a fifth of the library was added after this comparison: most of its magnets, ordered alloys and semimetals, every crystal of over 24 atoms, and those with Pr, Nd or a noble gas.", "properties": {"valence offset": {"bar": "missed, with a mean error in a change of 0.92 eV, against a bar of 0.35 and 1.76 for predicting no change", "least_change_taken_as_resolved": "0.95 eV"}, "conduction offset": {"bar": "missed, with a mean error in a change of 0.70 eV, against a bar of 0.35 and 1.42 for predicting no change", "least_change_taken_as_resolved": "0.95 eV"}}}, "known_limit": "Our DFT code often warns that a k-mesh, which is shifted off Γ, lacks the crystal's symmetry. For 107 bulk crystals with that warning, the HSE06 gaps were within 0.1 eV of VASP's. Its effect on the slabs is untested.", "warnings": ["Spin–orbit coupling may close or invert As₂Te₃'s gap, which these edges don't allow for, so they may be out by a few tenths of an eV.", "Nothing tests how far the two crystals would react in time, or whether this interface could be grown. Other faces, endings or oxygen contents can give very different values."], "caution": "Some of these results are doubtful; see the notes after them.", "substrate": {"formula": "LaSeF", "space_group": "P6_3/mmc", "lattice_lengths_A": [4.205, 4.205, 8.193], "face": "(0001)", "cells_in_the_ending": 2, "outer_planes_before_relaxing": "LaF, Se₂ at 2.0 Å", "on_the_relaxed_bare_face": "each element's outermost atom lies at a depth of 0.0 Å for F, 1.1 Å for La and 2.7 Å for Se", "hse06_gap_eV": 2.45, "r2scan_rvv10_gap_without_spin_orbit_coupling_eV": 2.08, "spin_orbit_coupling_included": true, "bare_ionisation_energy_eV": 4.54, "bare_electron_affinity_eV": 2.1}, "film": {"formula": "As2Te3", "space_group": "C2/m", "lattice_lengths_A": [14.653, 4.022, 10.022], "face": "(001)", "cells_in_the_ending": 1, "outer_planes_before_relaxing": "As, Te at 1.0 Å, Te at 1.5 Å, As at 3.0 Å", "on_the_relaxed_bare_face": "each element's outermost atom lies at a depth of 0.0 Å for As and 0.8 Å for Te", "note": "The lattice lengths are the unstrained crystal's, and the bare levels the strained film's.", "hse06_gap_eV": 0.67, "r2scan_rvv10_gap_without_spin_orbit_coupling_eV": 0.57, "spin_orbit_coupling_included": true, "bare_ionisation_energy_eV": 5.0, "bare_electron_affinity_eV": 4.33}, "fit": "2 cells of As₂Te₃(001) on 4 of LaSeF(0001), with [010] along [2-1-10], in 61.3 Å² and 120 atoms; the film is strained by +4.6% and −0.6% in the plane and −2.9% along its normal", "values": {"valence_offset_eV": -0.05, "conduction_offset_eV": -1.83, "work_of_separation_J_per_m2": 0.37, "shortest_distance_across_A": 2.89, "interface_dipole_eV": 0.41, "alignment": "between types I and II, as the two valence edges are nearly level"}, "standard_errors": {}, "definitions": {"valence_offset_eV": "The film's valence edge less the substrate's.", "conduction_offset_eV": "The film's conduction edge less the substrate's.", "work_of_separation_J_per_m2": "The energy to part the interface into two relaxed slabs, with the film still strained.", "shortest_distance_across_A": "The shortest distance between an atom of the substrate and one of the film.", "interface_dipole_eV": "How far joining raises the film's levels against the substrate's, from where a common vacuum level puts them."}, "search": ["the learned potential PET-MAD, with D3's dispersion, relaxed 32 placings of 2 pairs of endings, and has a work of separation of 0.50 J/m² for this one", "LaSeF(0001) is made neutral by a partly filled outer plane, and ends, before relaxing and in 2 cells of its face, in LaF, Se₂ at 2.0 Å", "As₂Te₃ ends, before relaxing and in one cell of its face, in As, Te at 1.0 Å, Te at 1.5 Å, As at 3.0 Å"], "other_endings": ["in the same DFT with LaSeF ending in Se, La₂F₂ at 2.0 Å, which ranks 0.08 J/m² behind: valence offset +1.45 eV, conduction offset −0.33 eV, dipole −0.66 eV and work of separation 0.37 J/m², with a bare ionisation energy of 7.11 eV for LaSeF and As–Se nearest across (its joined cell's furthest atom, of F, moved 0.51 Å)"], "bonding": "shortest distance across 2.89 Å (As–F, the film's atom first); contacts within 1.17 times their covalent radii and 0.7 Å of both atoms' shortest: Te–La 3.3 per nm² at 3.47 Å", "structure": {"cell_A": [[-2.103, 3.642, 0.0], [-12.616, -7.284, 0.0], [0.0, 0.0, 64.0]], "symbols": "La F Se Se La F La F Se Se La F La F Se Se La F La F Se Se La F La F Se Se La F La F Se Se La F La F Se Se La F La F Se Se La F La F Se Se La F La F Se Se La F As Te Te As Te Te As Te Te As As Te Te As Te Te As Te Te As As Te Te As Te Te As Te Te As As Te Te As Te Te As Te Te As As Te Te As Te Te As Te Te As As Te Te As Te Te As Te Te As", "substrate_atoms": 60, "positions_from_the_learned_potential_A": [[-6.52, 1.09, 7.9], [-5.74, -0.89, 6.79], [-0.0, 0.0, 9.58], [-4.24, -0.02, 9.5], [-4.19, 2.43, 11.57], [-2.12, 1.2, 11.57], [-6.31, -1.22, 11.59], [-6.28, 1.23, 11.61], [0.0, 0.0, 13.64], [-4.21, -0.0, 13.64], [-2.1, 1.21, 15.69], [-4.21, 2.43, 15.69], [-4.21, -2.43, 15.69], [-6.31, -1.21, 15.69], [0.0, 0.0, 17.74], [-4.21, -0.0, 17.74], [-4.21, 2.43, 19.78], [-2.1, 1.21, 19.78], [-6.31, -1.21, 19.78], [-4.21, -2.43, 19.78], [0.0, 0.0, 21.83], [-4.21, -0.0, 21.83], [-2.12, 1.21, 23.94], [-4.18, 2.43, 23.86], [-6.27, 1.19, 23.9], [-6.31, -1.27, 23.88], [-0.06, 0.09, 25.97], [-4.15, -0.04, 25.87], [-5.99, -1.28, 27.6], [-6.48, 0.82, 28.4], [-12.83, -2.56, 7.9], [-12.05, -4.53, 6.79], [-6.31, -3.64, 9.58], [-10.55, -3.66, 9.5], [-10.5, -1.21, 11.57], [-8.43, -2.44, 11.57], [-12.62, -4.86, 11.59], [-12.59, -2.41, 11.61], [-6.31, -3.64, 13.64], [-10.51, -3.64, 13.64], [-8.41, -2.43, 15.69], [-10.51, -1.21, 15.69], [-10.51, -6.07, 15.69], [-12.62, -4.86, 15.69], [-6.31, -3.64, 17.74], [-10.51, -3.64, 17.74], [-10.51, -1.21, 19.78], [-8.41, -2.43, 19.78], [-12.62, -4.86, 19.78], [-10.51, -6.07, 19.78], [-6.31, -3.64, 21.83], [-10.51, -3.64, 21.83], [-8.42, -2.44, 23.94], [-8.39, -4.84, 23.86], [-10.52, -6.03, 23.9], [-12.66, -4.83, 23.89], [-8.36, -0.1, 25.97], [-10.52, -3.57, 25.87], [-12.51, -4.56, 27.6], [-10.93, -6.03, 28.4], [-4.54, 1.02, 57.21], [-11.93, -5.67, 56.42], [-2.62, -0.3, 55.81], [-12.33, -3.47, 54.49], [-1.91, 2.54, 53.42], [-10.45, -4.82, 52.78], [-12.67, -6.09, 51.73], [-2.28, -0.14, 50.27], [-12.93, -3.83, 49.87], [-2.4, 2.23, 48.83], [-10.68, -4.93, 47.66], [-12.78, -6.15, 46.63], [-3.46, -0.74, 46.21], [-13.05, -3.91, 44.76], [-2.63, 2.1, 43.69], [-11.17, -5.22, 43.1], [-0.75, 0.79, 42.03], [-2.98, -0.55, 40.57], [-13.63, -4.23, 40.17], [-3.1, 1.83, 39.13], [-11.38, -5.33, 37.96], [-0.86, 0.73, 36.93], [-11.52, -2.97, 36.51], [-13.75, -4.31, 35.06], [-3.4, 1.77, 33.97], [-11.91, -5.63, 33.35], [-1.55, 0.55, 32.31], [-3.85, -0.58, 30.57], [-1.8, 2.75, 30.46], [-3.89, 1.75, 29.26], [-9.8, -4.45, 57.21], [-6.68, -0.21, 56.42], [-9.98, -2.12, 55.81], [-4.97, -1.65, 54.49], [-7.16, -2.92, 53.42], [-5.2, 0.64, 52.78], [-7.41, -0.63, 51.73], [-9.64, -1.97, 50.27], [-5.57, -2.01, 49.87], [-7.66, -3.23, 48.83], [-5.43, 0.54, 47.66], [-7.52, -0.69, 46.63], [-10.82, -2.56, 46.21], [-5.69, -2.09, 44.76], [-7.89, -3.36, 43.69], [-5.92, 0.25, 43.1], [-8.11, -1.03, 42.03], [-10.34, -2.37, 40.57], [-6.27, -2.41, 40.17], [-8.36, -3.64, 39.13], [-6.12, 0.13, 37.96], [-8.22, -1.09, 36.93], [-4.16, -1.15, 36.51], [-6.39, -2.49, 35.06], [-8.59, -3.81, 33.97], [-6.63, -0.21, 33.35], [-8.71, -1.61, 32.31], [-10.85, -3.03, 30.57], [-6.94, -2.91, 30.47], [-8.84, -4.23, 29.27]], "relaxed_positions_A": [[-6.52, 1.09, 7.9], [-5.74, -0.89, 6.79], [-0.0, 0.0, 9.58], [-4.24, -0.02, 9.5], [-4.19, 2.43, 11.57], [-2.12, 1.2, 11.57], [-6.31, -1.22, 11.59], [-6.28, 1.23, 11.61], [0.0, 0.0, 13.64], [-4.21, 0.0, 13.64], [-2.1, 1.21, 15.69], [-4.21, 2.43, 15.69], [-4.21, -2.43, 15.69], [-6.31, -1.21, 15.69], [0.0, 0.0, 17.74], [-4.21, 0.0, 17.74], [-4.21, 2.43, 19.78], [-2.1, 1.21, 19.78], [-6.31, -1.21, 19.78], [-4.21, -2.43, 19.78], [0.0, 0.0, 21.83], [-4.21, 0.0, 21.83], [-2.12, 1.22, 23.88], [-4.19, 2.43, 23.86], [-6.27, 1.2, 23.88], [-6.3, -1.25, 23.93], [-0.08, 0.07, 25.97], [-4.14, -0.01, 25.91], [-6.04, -1.26, 27.54], [-6.58, 0.8, 28.47], [-12.83, -2.56, 7.9], [-12.05, -4.53, 6.79], [-6.31, -3.64, 9.58], [-10.55, -3.66, 9.5], [-10.5, -1.21, 11.57], [-8.43, -2.44, 11.57], [-12.62, -4.86, 11.59], [-12.59, -2.41, 11.61], [-6.31, -3.64, 13.64], [-10.51, -3.64, 13.64], [-8.41, -2.43, 15.69], [-10.51, -1.21, 15.69], [-10.51, -6.07, 15.69], [-12.62, -4.86, 15.69], [-6.31, -3.64, 17.74], [-10.51, -3.64, 17.74], [-10.51, -1.21, 19.78], [-8.41, -2.43, 19.78], [-12.62, -4.86, 19.78], [-10.51, -6.07, 19.78], [-6.31, -3.64, 21.83], [-10.51, -3.64, 21.83], [-8.41, -2.44, 23.88], [-8.4, -4.84, 23.86], [-10.51, -6.03, 23.88], [-12.65, -4.83, 23.93], [-8.39, -0.11, 25.98], [-10.49, -3.58, 25.91], [-12.52, -4.6, 27.54], [-11.01, -6.1, 28.47], [-4.58, 1.0, 57.19], [-11.97, -5.7, 56.4], [-2.65, -0.32, 55.79], [-12.36, -3.49, 54.47], [-1.94, 2.52, 53.41], [-10.49, -4.84, 52.76], [-12.71, -6.11, 51.71], [-2.32, -0.17, 50.25], [-12.97, -3.85, 49.85], [-2.44, 2.21, 48.81], [-10.72, -4.95, 47.64], [-12.82, -6.18, 46.62], [-3.5, -0.76, 46.19], [-13.09, -3.93, 44.74], [-2.67, 2.08, 43.68], [-11.21, -5.24, 43.08], [-0.79, 0.77, 42.01], [-3.02, -0.57, 40.55], [-13.67, -4.25, 40.15], [-3.14, 1.81, 39.11], [-11.42, -5.35, 37.94], [-0.9, 0.71, 36.92], [-11.56, -2.99, 36.49], [-13.79, -4.33, 35.04], [-3.4, 1.73, 33.95], [-11.93, -5.63, 33.37], [-1.57, 0.53, 32.28], [-3.85, -0.7, 30.76], [-1.82, 2.65, 30.43], [-3.94, 1.62, 29.33], [-9.84, -4.47, 57.19], [-6.72, -0.23, 56.4], [-10.01, -2.14, 55.79], [-5.0, -1.67, 54.47], [-7.2, -2.94, 53.41], [-5.24, 0.62, 52.76], [-7.45, -0.65, 51.71], [-9.68, -1.99, 50.25], [-5.61, -2.03, 49.85], [-7.7, -3.25, 48.81], [-5.46, 0.51, 47.64], [-7.56, -0.71, 46.62], [-10.86, -2.58, 46.19], [-5.73, -2.11, 44.74], [-7.93, -3.38, 43.68], [-5.96, 0.22, 43.08], [-8.15, -1.05, 42.01], [-10.38, -2.39, 40.55], [-6.31, -2.43, 40.15], [-8.39, -3.66, 39.11], [-6.16, 0.11, 37.94], [-8.26, -1.12, 36.92], [-4.2, -1.17, 36.49], [-6.43, -2.51, 35.04], [-8.62, -3.8, 33.95], [-6.64, -0.22, 33.37], [-8.74, -1.63, 32.28], [-10.95, -2.98, 30.76], [-7.03, -2.9, 30.43], [-8.98, -4.22, 29.33]], "largest_force_eV_per_A": 0.05}, "notes_on_the_results": {"warnings": ["LaSeF's bare levels, and so the dipole, are those of its partly filled plane, and may be far from a real surface's. So may the line-up, where the crystals hardly bond."]}, "run_times": ["structure search with the learned potential PET-MAD and D3 (120 atoms): 127 s on 16 vCPUs (Intel Xeon).", "r²SCAN+rVV10 potentials and edges of a bulk crystal in our DFT code, 2 runs (6 to 10 atoms): 6 s each on 16 vCPUs (AMD EPYC).", "HSE06 band edges of a bulk crystal in our DFT code, 2 runs (6 to 10 atoms): 10 to 19 s each on 16 vCPUs (AMD EPYC).", "r²SCAN+rVV10 relaxation of a slab in our DFT code, 5 runs (60 to 120 atoms): 45 to 1,090 s each on 16 vCPUs (AMD EPYC).", "r²SCAN+rVV10 single point of a slab in our DFT code, 5 runs (60 to 120 atoms): 30 to 329 s each on 16 vCPUs (AMD EPYC, Intel Xeon)."]}